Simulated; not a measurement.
{"material": "Fd-3m Co₃O₄(100) on P4/nmm NdSF(001)", "family": "junctions of semiconductors and insulators", "design": {"substrate": "NdSF", "film": "Co3O4", "fit": 1}, "method": "One abrupt interface between two stoichiometric slabs in vacuum, at 0 K, with the film strained to the substrate. Indices are on the axes of each space group's standard setting. Each crystal was relaxed beforehand in r²SCAN+rVV10 in VASP. The learned potential PET-MAD ranked its faces and endings, and with D3 chose the arrangement, and but for magnetic metals and some other magnets set the film's thinning and inner displacements and each slab's far face, which DFT holds as they are. r²SCAN+rVV10 in our DFT code (PAW, 480 eV, dipole correction) relaxed up to 6 Å on each side of the interface, and the same atoms of each slab alone, for up to three pairs of endings. The values are those of the pair with the highest work of separation less the cost of its two cuts, which is the potential's less what the bare slabs gain in DFT. Band edges are those of the unstrained bulk crystals in HSE06, plus any spin–orbit shift from r²SCAN in VASP, lined up by the atoms' potentials in each slab's middle, and followed to the interface along any field there.", "check_against_measurements": {"summary": "The valence offsets were compared with published measurements on 103 pairs, whatever face was measured, and the conduction offsets on 40, many of them derived from measured gaps. They were 0.91 and 0.93 eV off (root mean square). Half of the valence offsets were within 0.38 eV, but 19 missed by over 1 eV, and the worst by 3.9 eV. Sorted afterwards, those with a face that is said to be made neutral by a partly filled plane, or with a warning of a field, did no better than predicting no change, and those with a gap of over 6 eV were about 1.2 eV off. The work and the dipole are unchecked. About a fifth of the library was added after this comparison: most of its magnets, ordered alloys and semimetals, every crystal of over 24 atoms, and those with Pr, Nd or a noble gas.", "properties": {"valence offset": {"bar": "missed, with a mean error in a change of 0.92 eV, against a bar of 0.35 and 1.76 for predicting no change", "least_change_taken_as_resolved": "0.95 eV"}, "conduction offset": {"bar": "missed, with a mean error in a change of 0.70 eV, against a bar of 0.35 and 1.42 for predicting no change", "least_change_taken_as_resolved": "0.95 eV"}}}, "known_limit": "Our DFT code often warns that a k-mesh, which is shifted off Γ, lacks the crystal's symmetry. For 107 bulk crystals with that warning, the HSE06 gaps were within 0.1 eV of VASP's. Its effect on the slabs is untested.", "warnings": ["HSE06 can miss a magnet's gap by over 1 eV. It makes those of iron(III)'s and chromium(III)'s oxides too wide, and those of manganese(II)'s compounds too narrow.", "The 4f electrons of Nd are held in the core, as for a trivalent atom, by pslibrary's PAW files with an added f projector that was set by agreement with VASP.", "In real NdSF, 4f levels can lie inside this gap, which may then be narrower, and neither code has them.", "Nothing tests how far the two crystals would react in time, or whether this interface could be grown. Other faces, endings or oxygen contents can give very different values."], "caution": "Some of these results are doubtful; see the notes after them.", "substrate": {"formula": "NdSF", "space_group": "P4/nmm", "lattice_lengths_A": [3.932, 3.932, 6.899], "face": "(001)", "cells_in_the_ending": 1, "outer_planes_before_relaxing": "S, Nd at 0.9 Å, F₂ at 2.4 Å", "on_the_relaxed_bare_face": "each element's outermost atom lies at a depth of 0.0 Å for S, 0.9 Å for Nd and 2.5 Å for F", "hse06_gap_eV": 2.05, "r2scan_rvv10_gap_without_spin_orbit_coupling_eV": 1.61, "spin_orbit_coupling_included": true, "bare_ionisation_energy_eV": 6.93, "bare_electron_affinity_eV": 4.88}, "film": {"formula": "Co3O4", "space_group": "Fd-3m", "lattice_lengths_A": [8.024, 8.024, 8.024], "face": "(100)", "cells_in_the_ending": 1, "outer_planes_before_relaxing": "CoO₂, Co at 1.1 Å, Co₂O₄ at 2.1 Å (the cut goes through a plane of Co₂O₄, and leaves it partly filled, with CoO₂)", "on_the_relaxed_bare_face": "each element's outermost atom lies at a depth of 0.0 Å for O and 0.3 Å for Co", "space_group_note": "The group is that without the spins. The cell was relaxed in a magnetic order of lower symmetry.", "note": "The lattice lengths are the unstrained crystal's, and the bare levels the strained film's.", "hse06_gap_eV": 3.2, "r2scan_rvv10_gap_without_spin_orbit_coupling_eV": 1.04, "spin_orbit_coupling_included": false, "bare_ionisation_energy_eV": 7.18, "bare_electron_affinity_eV": 3.98}, "fit": "1 cell of Co₃O₄(100) on 2 of NdSF(001), with [01-1] along [110], in 30.9 Å² and 113 atoms; the film is strained by −2.0% and −2.0% in the plane and +2.2% along its normal", "values": {"valence_offset_eV": 0.14, "conduction_offset_eV": 1.29, "work_of_separation_J_per_m2": 2.18, "shortest_distance_across_A": 2.25, "interface_dipole_eV": 0.39, "alignment": "between types I and II, as the two valence edges are nearly level"}, "standard_errors": {}, "definitions": {"valence_offset_eV": "The film's valence edge less the substrate's.", "conduction_offset_eV": "The film's conduction edge less the substrate's.", "work_of_separation_J_per_m2": "The energy to part the interface into two relaxed slabs, with the film still strained.", "shortest_distance_across_A": "The shortest distance between an atom of the substrate and one of the film.", "interface_dipole_eV": "How far joining raises the film's levels against the substrate's, from where a common vacuum level puts them."}, "search": ["the learned potential PET-MAD, with D3's dispersion, relaxed 32 placings, and has a work of separation of 2.28 J/m² for this one", "NdSF ends, before relaxing and in one cell of its face, in S, Nd at 0.9 Å, F₂ at 2.4 Å", "Co₃O₄ ends, before relaxing and in one cell of its face, in CoO₂, Co at 1.1 Å, Co₂O₄ at 2.1 Å (the cut goes through a plane of Co₂O₄, and leaves it partly filled, with CoO₂)", "the potential has no spin, and was given La in place of Nd and Ni in place of Co", "in the search, magnetic Co₃O₄ kept its bulk's structure throughout"], "other_endings": [], "bonding": "shortest distance across 2.25 Å (O–Nd, the film's atom first); contacts within 1.17 times their covalent radii and 0.7 Å of both atoms' shortest: O–Nd 6.5 per nm² at 2.25–2.31 Å, Co–S 9.7 per nm² at 2.37–2.46 Å", "magnetism": ["bulk Co₃O₄ is antiferromagnetic, with 2.5 µB on Co, which came lowest from 2 collinear starts in VASP's r²SCAN before it was relaxed, by 16 meV for each magnetic atom; longer and non-collinear orders weren't tried, and the real crystal's may differ", "in our DFT code's spheres, which differ from VASP's, its magnetic atoms nearest the interface have 2.4 µB on Co, against 2.5 µB on Co at the bare face; inside the slab they have 2.3 µB on Co", "Co₃O₄'s cells are counted as magnetic ones, and its slab's moments needn't cancel", "with spins started as in the bulk, the joined cell has −5.0 µB, and its parts −3.0"], "moments_of_the_structures_atoms_bohr_magnetons": [0.0, 0.0, -0.0, 0.0, -0.0, -0.0, -0.0, -0.0, -0.0, -0.0, 0.0, -0.0, -0.0, -0.0, -0.0, -0.0, 0.0, -0.05, 0.0, -0.0, -0.0, -0.0, -0.0, -0.0, -0.0, -0.0, -0.0, -0.0, -0.0, -0.0, -0.0, -0.0, -0.0, -0.0, -0.0, -0.05, -0.48, 0.67, 0.01, -2.49, 0.12, -0.02, -0.04, -0.03, -0.08, -0.07, 2.28, -0.06, -0.06, -0.0, -0.0, 0.04, 0.04, -2.32, 0.05, 0.05, -0.0, -0.0, -0.05, -0.05, 2.31, -0.05, -0.05, -0.0, -0.0, 0.05, 0.05, -2.31, 0.05, 0.05, -0.0, -0.0, -0.05, -0.05, 2.31, -0.05, -0.05, -0.0, -0.0, 0.05, 0.05, -2.31, 0.05, 0.05, -0.0, -0.0, -0.05, -0.05, 2.31, -0.05, -0.05, -0.0, -0.0, 0.05, 0.05, -2.31, 0.05, 0.05, -0.01, -0.0, -0.06, -0.05, 2.27, -0.05, -0.06, -0.05, -0.0, 0.02, 0.12, -2.35, -0.13, -1.41, -0.18], "structure": {"cell_A": [[3.932, 3.932, 0.0], [-3.932, 3.932, 0.0], [0.0, 0.0, 57.6]], "symbols": "S Nd F F Nd S S Nd F F Nd S S Nd F F Nd S S Nd F F Nd S S Nd F F Nd S S Nd F F Nd S O Co O Co O O Co Co O O Co O O Co Co O O Co O O Co Co O O Co O O Co Co O O Co O O Co Co O O Co O O Co Co O O Co O O Co Co O O Co O O Co Co O O Co O O Co Co O O Co O O Co Co O O Co O Co O", "substrate_atoms": 36, "positions_from_the_learned_potential_A": [[-1.96, 3.93, 7.21], [0.01, 1.96, 8.17], [-3.93, 3.93, 9.83], [-1.96, 5.89, 9.82], [-1.97, 3.93, 11.46], [-0.0, 1.97, 12.36], [-1.97, 3.93, 14.41], [-0.0, 1.97, 15.27], [0.0, 0.0, 16.84], [-1.97, 5.9, 16.84], [-1.97, 3.93, 18.41], [-0.0, 1.97, 19.26], [-1.97, 3.93, 21.31], [-0.0, 1.97, 22.21], [0.02, 0.02, 23.87], [1.93, 1.95, 23.86], [-2.0, 3.98, 25.62], [-0.07, 2.01, 26.7], [1.97, 3.93, 7.21], [0.01, 5.89, 8.17], [0.01, 3.93, 9.83], [1.97, 5.89, 9.82], [1.97, 3.93, 11.46], [-0.0, 5.9, 12.36], [1.97, 3.93, 14.41], [-0.0, 5.9, 15.27], [-0.0, 3.93, 16.84], [1.97, 5.9, 16.84], [1.97, 3.93, 18.41], [-0.0, 5.9, 19.26], [1.97, 3.93, 21.31], [0.0, 5.89, 22.24], [-0.02, 3.9, 23.85], [-1.93, 1.99, 23.83], [1.99, 3.94, 25.41], [0.05, 5.88, 26.36], [1.96, 2.22, 50.39], [2.06, 4.08, 50.28], [-1.77, 2.02, 50.18], [-0.89, 5.07, 49.26], [-0.01, 2.02, 48.34], [2.16, 4.19, 48.34], [-1.87, 2.12, 48.23], [0.1, 0.15, 48.23], [0.2, 6.15, 48.13], [-1.97, 3.98, 48.13], [1.08, 3.1, 47.21], [-3.74, 3.98, 46.29], [-1.97, 2.22, 46.29], [-1.87, 4.08, 46.18], [0.1, 6.05, 46.18], [-0.01, 4.19, 46.08], [-1.77, 5.95, 46.08], [-0.89, 1.14, 45.16], [-0.01, 5.95, 44.24], [-1.77, 4.19, 44.24], [2.06, 2.12, 44.13], [0.1, 4.08, 44.13], [0.2, 2.22, 44.03], [1.96, 3.98, 44.03], [-2.85, 3.1, 43.11], [0.2, 3.98, 42.19], [1.96, 2.22, 42.19], [2.06, 4.08, 42.08], [0.1, 2.12, 42.08], [-0.01, 0.25, 41.98], [-1.77, 2.02, 41.98], [-0.89, 5.07, 41.06], [-0.01, 2.02, 40.14], [2.16, 4.19, 40.14], [-1.87, 2.12, 40.03], [0.1, 0.15, 40.03], [0.2, 6.15, 39.93], [-1.97, 3.98, 39.93], [1.08, 3.1, 39.01], [-3.74, 3.98, 38.09], [-1.97, 2.22, 38.09], [-1.87, 4.08, 37.98], [0.1, 6.05, 37.98], [-0.01, 4.19, 37.88], [-1.77, 5.95, 37.88], [-0.89, 1.14, 36.96], [-0.01, 5.95, 36.04], [-1.77, 4.19, 36.04], [2.06, 2.12, 35.93], [0.1, 4.08, 35.93], [0.2, 2.22, 35.83], [1.96, 3.98, 35.83], [-2.85, 3.1, 34.91], [0.2, 3.98, 33.99], [1.96, 2.22, 33.99], [2.06, 4.08, 33.88], [0.1, 2.12, 33.88], [-0.01, 0.25, 33.78], [-1.77, 2.02, 33.78], [-0.89, 5.07, 32.86], [-0.01, 2.02, 31.94], [2.16, 4.19, 31.94], [-1.87, 2.12, 31.83], [0.1, 0.15, 31.83], [0.2, 6.15, 31.73], [-1.97, 3.98, 31.73], [1.08, 3.1, 30.81], [-3.74, 3.98, 29.89], [-1.97, 2.22, 29.89], [-1.87, 4.08, 29.78], [0.1, 6.05, 29.78], [-0.01, 4.19, 29.68], [-1.77, 5.95, 29.68], [-0.89, 1.14, 28.76], [-1.77, 4.19, 27.84], [0.1, 4.08, 27.73], [1.96, 3.98, 27.63]], "relaxed_positions_A": [[-1.96, 3.93, 7.21], [0.01, 1.96, 8.17], [-3.93, 3.93, 9.83], [-1.96, 5.89, 9.82], [-1.97, 3.93, 11.46], [0.0, 1.97, 12.36], [-1.97, 3.93, 14.41], [0.0, 1.97, 15.27], [0.0, 0.0, 16.84], [-1.97, 5.9, 16.84], [-1.97, 3.93, 18.41], [0.0, 1.97, 19.26], [-1.97, 3.93, 21.31], [-0.0, 1.97, 22.16], [0.02, 0.0, 23.77], [1.94, 1.94, 23.75], [-1.99, 3.93, 25.4], [-0.0, 1.97, 26.33], [1.97, 3.93, 7.21], [0.01, 5.89, 8.17], [0.01, 3.93, 9.83], [1.97, 5.89, 9.82], [1.97, 3.93, 11.46], [0.0, 5.9, 12.36], [1.97, 3.93, 14.41], [0.0, 5.9, 15.27], [0.0, 3.93, 16.84], [1.97, 5.9, 16.84], [1.97, 3.93, 18.41], [0.0, 5.9, 19.26], [1.97, 3.93, 21.31], [0.0, 5.89, 22.18], [-0.02, 3.89, 23.76], [-1.94, 1.97, 23.73], [1.98, 3.93, 25.24], [0.01, 5.88, 26.2], [1.98, 2.31, 50.14], [2.08, 4.17, 50.04], [-1.75, 2.1, 49.93], [-0.87, 5.15, 49.01], [0.01, 2.1, 48.09], [2.18, 4.27, 48.09], [-1.85, 2.21, 47.99], [0.12, 0.24, 47.99], [0.22, 6.24, 47.88], [-1.95, 4.07, 47.88], [1.1, 3.19, 46.96], [-3.71, 4.07, 46.04], [-1.95, 2.31, 46.04], [-1.85, 4.17, 45.94], [0.12, 6.14, 45.94], [0.01, 4.27, 45.83], [-1.75, 6.04, 45.83], [-0.87, 1.22, 44.91], [0.01, 6.04, 43.99], [-1.75, 4.27, 43.99], [2.08, 2.21, 43.89], [0.12, 4.17, 43.89], [0.22, 2.31, 43.78], [1.98, 4.07, 43.78], [-2.83, 3.19, 42.86], [0.22, 4.07, 41.94], [1.98, 2.31, 41.94], [2.08, 4.17, 41.84], [0.12, 2.21, 41.84], [0.01, 0.34, 41.73], [-1.75, 2.1, 41.73], [-0.87, 5.15, 40.81], [0.01, 2.1, 39.89], [2.18, 4.27, 39.89], [-1.85, 2.21, 39.79], [0.12, 0.24, 39.79], [0.22, 6.24, 39.68], [-1.95, 4.07, 39.68], [1.1, 3.19, 38.76], [-3.71, 4.07, 37.84], [-1.95, 2.31, 37.84], [-1.85, 4.17, 37.74], [0.12, 6.14, 37.74], [0.01, 4.27, 37.63], [-1.75, 6.04, 37.63], [-0.87, 1.22, 36.71], [0.01, 6.04, 35.79], [-1.75, 4.27, 35.79], [2.08, 2.21, 35.69], [0.12, 4.17, 35.69], [0.22, 2.31, 35.58], [1.98, 4.07, 35.58], [-2.83, 3.19, 34.66], [0.22, 4.07, 33.74], [1.98, 2.31, 33.74], [2.08, 4.17, 33.64], [0.12, 2.21, 33.64], [0.01, 0.34, 33.53], [-1.75, 2.1, 33.53], [-0.88, 5.15, 32.62], [0.03, 2.12, 31.74], [2.16, 4.26, 31.74], [-1.84, 2.2, 31.61], [0.11, 0.24, 31.61], [0.21, 6.23, 31.5], [-1.94, 4.09, 31.46], [1.13, 3.15, 30.56], [-3.75, 4.08, 29.68], [-1.92, 2.26, 29.69], [-1.87, 4.16, 29.55], [0.08, 6.12, 29.61], [0.02, 4.28, 29.49], [-1.73, 6.01, 29.5], [-0.91, 1.16, 28.47], [-1.72, 3.97, 27.69], [0.07, 3.97, 27.61], [1.86, 4.01, 27.49]], "largest_force_eV_per_A": 0.046}, "notes_on_the_results": {"warnings": ["Alone, the slab of Co₃O₄ has states deep in its gap, as a face that isn't fully reconstructed does. Its bare levels, the dipole and the work may therefore be far from a real surface's, and so may the line-up where the crystals hardly bond."]}, "run_times": ["structure search with the learned potential PET-MAD and D3 (113 atoms): 168 s on 16 vCPUs (AMD EPYC).", "r²SCAN+rVV10 potentials and edges of a bulk crystal in our DFT code, 2 runs (6 to 14 atoms): 4 to 15 s each on 16 vCPUs (AMD EPYC).", "HSE06 band edges of a bulk crystal in our DFT code (6 atoms): 16 s on 16 vCPUs (AMD EPYC).", "HSE06 band edges of a bulk crystal in our DFT code (14 atoms): 31 s on 16 vCPUs (AMD EPYC).", "r²SCAN+rVV10 relaxation of a slab in our DFT code, 5 runs (36 to 113 atoms): 73 to 4,075 s each on 16 vCPUs (Intel Xeon).", "r²SCAN+rVV10 single point of a slab in our DFT code, 3 runs (36 to 113 atoms): 26 to 1,361 s each on 16 vCPUs (Intel Xeon)."]}